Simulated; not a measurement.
{"what": "One Ar atom of 15 eV hits a rearranged form of bare β-Si₃N₄(0001), along the normal, as an ion from a plasma would", "aimed_at": "a point 0.1 Å from the highest atom, which is N", "series": "Other records change one of the energy, the projectile, the angle, the aim and the surface.", "method": "Born–Oppenheimer dynamics on r²SCAN forces from plane-wave PAW DFT in VASP, at a cutoff of 400 eV, with the PAW files Si_GW, N_GW_new, H_GW and Ar_GW, the Γ point, Gaussian smearing of 0.08 eV and no dipole correction. Our script moved the atoms by velocity Verlet, with a varying time step. The slab was relaxed in r²SCAN, to forces of 0.02 eV/Å, and starts at rest, with no thermal or zero-point motion. The Ar arrives as a neutral atom with 15 eV far from the surface, and stands for an ion that has been neutralised on its way in. The atoms at the slab's back are on weak springs, with friction and a mass of at least 16 daltons, so that they take up the shock as a deep solid would. Atoms over 4.9 Å to the side of the first contact have a weaker friction, which takes up what would have spread sideways, unless the projectile has touched them or they're off their sites. Spin-polarised states are tried as atoms come loose. They're also tried every 70 steps while a bond is broken. If a trial's state is lower, and the atom or group that gains the moment is loose, that gets the difference back as motion, having been pulled back by too high a state. Otherwise the difference is lost. Whatever comes clear of the slab is taken out of the cell, and its energy is corrected for the rest of its way by calculating it and the slab apart. The run ends 60 fs after the last atom had 1 eV or was on its way out, or at a limit of time or steps. It goes on for up to 510 fs after the hardest collision while a halogen, or a projectile heavier than He, is driven in and most of the energy is potential, since it may then rebound. If a bond has changed, an atom other than H is over 2 Å from its place, or the slab has gained or lost an atom, it's then relaxed with its back held, which is a sudden quench.", "surface": "The slab was cut from the bulk crystal, with five atomic planes. Its lowest layers are held at the bulk's places, and their cut bonds are capped with H. Its top was annealed with the learned potential PET-MAD-S 1.6, and r²SCAN+rVV10 then chose among several forms. This is the cleaved face, whose threefold Si and twofold N atoms have states in the gap. The crystal's own narrow channels run straight through the slab, to its held back. All that, and any count in its name, describes the surface as it was first made. A further search with nothing added, on learned potentials and then in DFT, found a rearranged form, which is the start here. Its energy against the first, in eV a cell, is -1.51 in r²SCAN+rVV10, -1.93 in RPBE and -1.71 in rev-vdW-DF2. Back bonds broken: 3 Si–N. New ones: 9 Si–N. Pairs of tetrahedra that share an edge, which may be unusually reactive: 9, against 0 at first. A real surface needn't have this form. The cell is Si₄₅N₆₀H₁₈, over 150 Å², and 7.5 Å thick. Here only 60 atoms count as its back, and the rest are free.", "known_errors": "This is one trajectory, and no yield or mean. The first collision changes smoothly with the aim and the energy, but what leaves and what damage stays can change wholly with a shift of a few tenths of an Å, as a real surface's vibrations would bring. The surface is undamaged, where one under a plasma is soon disordered. The electrons stay in their ground state, so an ion's neutralisation energy and any heating of the electrons are left out. The usual cells' sizes and frictions were tested with the learned potential NEP89 and a ZBL repulsion, on 780 impacts of Ar at 25 to 75 eV on 13 surfaces, against cells of about 800 to 1,500 atoms, which for the amorphous ones were wider but no deeper. The projectile's fate was the same in 97%, and the energy that it kept differed by a mean 0.4% of the impact's. Where either cell lost an atom off its top, both lost as many in about 70%. The counts of broken bonds differed by 28% of their mean. This sort of impact hasn't been checked against measurements.", "depths": "Depths count down from the host's top, which is the highest atom of its own elements in the slab at rest, outside any loose molecule, and are negative above that. Bonds are judged by distance.", "first_atoms_near_the_line_of_flight_in_r²SCAN": [{"atom": "N", "depth_Å": 0.0, "off_the_line_by_Å": 0.1, "bonded_to": "2 Si", "its_shortest_bond_Å": 1.63, "Bader_charge_e": -2.14}, {"atom": "Si", "depth_Å": 0.61, "off_the_line_by_Å": 1.47, "bonded_to": "4 N", "its_shortest_bond_Å": 1.68, "Bader_charge_e": 3.01}, {"atom": "Si", "depth_Å": 0.66, "off_the_line_by_Å": 1.54, "bonded_to": "3 N", "its_shortest_bond_Å": 1.63, "Bader_charge_e": 2.9}, {"atom": "N", "depth_Å": 2.19, "off_the_line_by_Å": 1.48, "bonded_to": "3 Si", "its_shortest_bond_Å": 1.69, "Bader_charge_e": -2.32}], "outcome_in_r²SCAN": "The Ar is reflected, and keeps 4.51 eV (30.1% of its energy). Nothing else leaves within 224 fs. No bond is left broken or new.", "the_trajectory_in_r²SCAN": {"fs": 224, "steps": 92, "the_projectile's_greatest_depth_Å": -0.79, "its_closest_approaches_Å": {"N": 1.82, "Si": 2.34}, "what_came_clear": [{"what": "Ar", "through": "the top", "clear_after_fs": 165, "kinetic_energy_far_away_eV": 4.51, "degrees_from_the_normal": 28, "turned_by_degrees": 152, "cost_of_the_rest_of_its_way_when_taken_out_eV": 0.01}], "greatest_kinetic_energy_of_one_of_the_slab's_atoms_eV": {"Si": {"in_the_trajectory": 0.71, "from_a_head-on_collision_of_two_free_atoms": 14.54}, "N": {"in_the_trajectory": 6.52, "from_a_head-on_collision_of_two_free_atoms": 11.53}}, "where_the_energy_is_at_the_end_eV": {"the_motion_of_all_that_left": 4.51, "the_motion_of_all_that_stayed": 2.14, "potential_energy": 3.11, "taken_up_by_friction": 5.33, "lost_by_the_total's_error": -0.09}, "some_steps": {"columns": ["fs", "the projectile's depth, Å", "its kinetic energy, eV", "its nearest atom, Å", "the slab's kinetic energy, eV", "the potential energy, eV"], "rows": [[1.3, -3.39, 15.0, "N 3.39", 0.0, 0.0], [8.9, -2.74, 14.79, "N 2.75", 0.0, 0.21], [16.8, -2.09, 13.03, "N 2.14", 0.12, 1.83], [25.9, -1.46, 6.12, "N 1.82", 2.91, 5.98], [50.4, -0.85, 0.33, "Si 2.37", 4.09, 10.56], [92.4, -1.02, 1.22, "N 2.30", 4.57, 8.17], [111.8, -1.57, 3.3, "N 2.53", 4.72, 5.26], [125.8, -2.1, 4.13, "N 2.71", 4.16, 4.57], [139.8, -2.66, 4.46, "N 3.09", 4.2, 3.74], [153.8, -3.23, 4.52, "N 3.47", 3.82, 3.61], [195.8, null, null, null, 3.02, 2.96]]}}, "the_hardest_collision": {"about": "The step with the greatest force on the projectile, before anything had left. Its potential energy counts from the slab at rest and the projectile far away, and is a single point in each method on r²SCAN's structures.", "fs": 25.9, "depth_Å": -1.46, "nearest_atom": "N", "distance_Å": 1.82, "r²SCAN_force_eV_per_Å": 15.3, "the_projectile's_kinetic_energy_eV": 6.12, "potential_energy_eV": {"r²SCAN": 5.98, "r²SCAN+rVV10": 5.86, "PBEsol": 5.48, "RPBE": 6.22}, "the_methods'_spread": "0.74 eV, which is 5% of the impact's energy", "potential_energy_in_tests_eV": {"r²SCAN with more k-points": 5.98}}, "starting_structure": {"about": "36 atoms at and beneath the first contact, relaxed in r²SCAN. All places are in Cartesian Å, with x and y from the aim, and z from the host's top. The line of flight crosses x = y = 0 at z = -0.01.", "cell": [[-6.579, 11.395, 0.0], [-13.158, 0.0, 0.0], [0.0, 0.0, 21.5]], "r²SCAN_gap_on_these_k-points_eV": 3.24, "atoms": ["N -0.09 -0.03 0.00", "N 2.98 1.20 -0.46", "N -3.59 -2.60 -0.46", "N -1.18 2.58 -0.53", "N -1.18 -5.02 -0.53", "Si 1.47 0.09 -0.61", "Si -1.26 0.89 -0.66", "N 2.58 -1.25 -0.78", "N -3.99 2.55 -0.78", "Si 4.06 -0.11 -0.90", "Si -2.52 3.69 -0.90", "Si -2.52 -3.90 -0.90", "N 1.48 3.49 -1.71", "N 1.48 -4.11 -1.71", "N -5.10 -0.31 -1.71", "Si 2.40 -2.59 -1.86", "Si -4.18 1.21 -1.86", "N -2.51 0.62 -1.88", "N 4.07 -3.18 -1.88", "Si -0.24 3.17 -1.93", "Si -0.24 -4.43 -1.93", "Si 2.44 2.02 -1.94", "Si -4.14 -1.78 -1.94", "N -1.32 -3.10 -1.99", "N -1.32 4.50 -1.99", "N 1.25 0.79 -2.19", "N 1.81 -1.86 -3.36", "Si -1.49 -2.13 -3.39", "N -3.18 -1.81 -3.40", "N 3.40 1.99 -3.40", "N -0.74 2.26 -3.40", "N -0.70 -0.60 -3.42", "Si 0.99 -0.31 -3.44", "Si -1.70 0.80 -3.44", "N 1.47 0.51 -4.86", "N -2.73 0.90 -4.86"]}, "run_times": ["r²SCAN relaxation in VASP (123 atoms): 603 s on 32 vCPUs (Intel Xeon).", "single points of a free atom or molecule in VASP, in several spin states (r²SCAN) (1 atoms): 32 s on 16 vCPUs (AMD EPYC).", "a leg of a r²SCAN trajectory in VASP, 2 runs (124 atoms): 327 to 7,294 s each on 32 vCPUs (Intel Xeon).", "single points in VASP (r²SCAN, r²SCAN+rVV10, PBEsol, RPBE), 2 runs (123 to 124 atoms): 213 to 284 s each on 32 vCPUs (AMD EPYC).", "single points of a free atom or molecule in VASP, in several spin states (r²SCAN, r²SCAN+rVV10, PBEsol, RPBE) (1 atoms): 54 s on 16 vCPUs (AMD EPYC).", "r²SCAN single point in VASP, with Bader's charges by critic2 (123 atoms): 191 s on 32 vCPUs (Intel Xeon).", "single point in VASP (r²SCAN), 2 runs (123 to 124 atoms): 275 to 323 s each on 32 vCPUs (AMD EPYC, Intel Xeon)."]}